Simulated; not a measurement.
{"material": "amorphous Ge₂₉Ga₆Te₆₅", "family": "chalcogenide glasses", "design": {"Ge": 29, "As": 0, "Sb": 0, "Si": 0, "Ga": 6, "chalcogens": {"Te": 100}}, "nominal_atomic_percent": {"Ge": 29, "Ga": 6, "Te": 65.0}, "method": "One small cell of this glass, which a learned potential quenched from the melt. r²SCAN-D3 in the DFT code relaxed the atoms without spin, in a cell whose volume the potential had set, and HSE06 was run on the result. A gap lies between a cell's highest filled and lowest empty levels at Γ. The gap without tail states leaves about four orbitals per hundred atoms out of each band. The formation energy is from the elements' crystals, with no correction. The quench is many orders of magnitude faster than any real melt's, and the glass has no hydrogen or pores, so a deposited film may be denser or lighter. This composition may crystallise or unmix when it is really melted. In tests r²SCAN-D3 lowered the potential's resting cells by 20 to 75 meV/atom, so the potential's structures are approximate.", "check_against_measurements": "None of these values has been checked against measurements.", "atoms_in_the_cell": {"Ga": 6, "Ge": 23, "Te": 52}, "shows_crystalline_order": false, "formation_energy_ev_per_atom": 0.0, "r2scan_gap_ev": 0.353, "r2scan_gap_without_tail_states_ev": 0.967, "hse06_gap_ev": 0.594, "hse06_gap_without_tail_states_ev": 1.284, "relaxation": {"converged": true, "steps": 37, "energy_change_ev": -3.009, "largest_force_left_ev_per_angstrom": 0.047}, "structure_from_the_learned_potential": {"cubic_cell_side_angstrom": 13.986, "positions_angstrom": {"Ga": [[6.086, 6.596, 11.798], [11.35, 7.299, 1.894], [11.504, 8.491, 11.812], [6.003, 11.51, 7.824], [11.282, 5.74, 9.058], [11.047, 2.845, 2.24]], "Ge": [[0.979, 12.269, 6.405], [4.092, 10.042, 7.192], [13.004, 11.332, 10.324], [9.635, 4.465, 5.692], [7.387, 11.999, 4.302], [5.556, 0.141, 12.66], [5.773, 6.593, 1.174], [12.405, 2.013, 7.001], [0.009, 9.84, 13.981], [2.08, 0.123, 7.787], [7.539, 3.567, 0.238], [3.252, 1.062, 3.998], [5.091, 4.532, 4.128], [4.014, 6.708, 4.576], [8.726, 13.809, 1.087], [2.203, 9.579, 8.869], [2.237, 12.93, 13.948], [3.765, 4.89, 7.729], [5.157, 6.77, 8.544], [11.569, 7.521, 5.495], [4.721, 11.99, 11.431], [1.04, 4.617, 10.833], [6.355, 10.502, 0.47]], "Te": [[5.119, 4.657, 13.356], [5.303, 0.03, 7.547], [3.553, 7.641, 2.168], [13.646, 2.682, 2.623], [7.392, 8.108, 13.604], [2.498, 12.004, 9.985], [5.646, 3.566, 6.466], [10.398, 5.049, 0.913], [10.834, 1.086, 0.276], [3.579, 3.181, 2.491], [9.532, 13.693, 8.937], [5.817, 0.206, 4.758], [1.703, 2.014, 5.896], [3.06, 1.121, 12.794], [3.94, 7.816, 10.67], [10.414, 7.873, 7.776], [8.672, 2.803, 11.848], [1.955, 13.194, 2.579], [8.109, 12.117, 13.199], [3.155, 3.415, 9.818], [10.47, 10.386, 10.402], [8.217, 11.048, 6.563], [13.536, 2.964, 12.233], [6.066, 10.137, 3.075], [13.346, 13.176, 4.563], [10.656, 6.082, 11.558], [10.223, 3.418, 8.228], [1.869, 6.352, 12.652], [13.929, 7.164, 2.501], [2.935, 11.051, 5.135], [3.754, 10.645, 13.524], [2.027, 5.998, 6.046], [13.706, 8.856, 4.771], [0.265, 4.475, 0.523], [9.642, 12.551, 3.149], [13.838, 1.183, 9.174], [7.274, 5.344, 2.976], [0.097, 8.896, 11.349], [13.691, 10.335, 7.707], [13.734, 12.444, 13.254], [11.329, 13.52, 6.654], [12.221, 5.027, 5.17], [7.31, 5.851, 9.637], [11.469, 0.36, 10.738], [6.537, 1.249, 1.341], [6.638, 10.722, 10.219], [9.6, 2.177, 4.285], [5.685, 8.078, 6.205], [11.243, 9.444, 0.288], [13.884, 5.718, 8.772], [9.759, 8.153, 3.773], [6.601, 1.51, 10.637]]}}, "structure_relaxed_by_dft": {"cubic_cell_side_angstrom": 13.986, "positions_angstrom": {"Ga": [[6.167, 6.626, 11.87], [11.197, 7.391, 1.981], [11.477, 8.59, 12.02], [5.855, 11.389, 7.641], [11.178, 6.041, 9.288], [10.708, 2.996, 2.42]], "Ge": [[1.026, 11.942, 6.307], [3.971, 9.987, 7.02], [13.159, 11.131, 10.266], [9.606, 4.735, 6.173], [7.263, 12.189, 4.084], [5.321, 0.435, 12.0], [5.854, 6.326, 1.513], [13.166, 3.706, 7.413], [0.09, 9.84, 0.375], [2.062, 13.808, 7.654], [7.705, 3.124, 0.272], [3.451, 0.852, 3.723], [5.124, 4.327, 4.343], [4.038, 6.486, 4.699], [8.579, 13.627, 0.832], [2.321, 9.242, 8.825], [2.351, 12.912, 13.869], [3.737, 4.91, 7.827], [5.214, 6.681, 8.687], [11.607, 7.578, 5.52], [4.793, 12.479, 10.415], [0.819, 4.731, 11.009], [6.223, 10.575, 0.373]], "Te": [[5.431, 4.606, 13.459], [4.77, 13.865, 8.026], [3.528, 7.438, 2.349], [13.242, 2.484, 2.803], [7.2, 8.069, 13.92], [2.267, 11.628, 10.158], [5.561, 3.418, 6.705], [10.005, 5.18, 1.102], [10.563, 1.219, 0.324], [3.45, 3.231, 2.641], [10.507, 13.444, 7.978], [6.035, 0.517, 4.237], [1.943, 1.605, 5.703], [2.915, 1.191, 12.723], [4.002, 7.648, 10.782], [10.518, 8.087, 7.8], [8.708, 2.266, 11.914], [1.807, 13.326, 2.378], [8.287, 11.68, 13.134], [2.942, 3.537, 9.932], [10.574, 10.517, 10.463], [8.105, 11.383, 6.364], [13.288, 2.938, 12.042], [6.078, 10.192, 2.983], [12.965, 12.412, 4.715], [10.606, 6.203, 11.786], [10.64, 3.558, 8.504], [1.327, 6.394, 12.969], [13.766, 6.945, 2.366], [2.955, 10.974, 4.825], [3.834, 10.812, 13.143], [1.997, 6.099, 6.228], [13.898, 8.603, 4.72], [13.857, 4.247, 0.762], [9.528, 12.85, 3.088], [0.568, 1.311, 9.479], [7.427, 4.815, 3.265], [0.226, 8.762, 11.764], [13.88, 10.009, 7.693], [13.811, 12.404, 13.409], [11.963, 0.633, 5.996], [12.121, 5.054, 5.142], [7.524, 6.119, 9.699], [12.33, 13.715, 10.138], [6.112, 0.646, 0.625], [6.658, 10.748, 10.053], [9.083, 2.602, 4.507], [5.646, 7.982, 6.281], [11.312, 9.595, 0.456], [13.842, 6.02, 8.954], [9.766, 8.361, 3.928], [6.312, 2.316, 10.476]]}}, "run_times": ["a learned potential's quench at 0.5 K/ps in LAMMPS, 4 melts to a run, 4 runs (400 atoms): 5,839 to 6,432 s each on 4 vCPUs (AMD EPYC).", "a learned potential's quench of 6 small cells in LAMMPS (78 atoms): 240 s on 4 vCPUs (AMD EPYC).", "r²SCAN-D3 relaxation, 6 runs (78 to 81 atoms): 113 to 669 s each on 16 vCPUs (AMD EPYC, Intel Xeon).", "r²SCAN-D3 single point, 6 runs (78 to 81 atoms): 10 to 20 s each on 16 vCPUs (AMD EPYC, Intel Xeon).", "HSE06 single point, 6 runs (78 to 81 atoms): 32 to 64 s each on 16 vCPUs (AMD EPYC, Intel Xeon)."]}